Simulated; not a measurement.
{"film": "amorphous In–Zn oxide (In:Zn = 1:5)", "defect": "one added Cl", "series": "Added Cl atoms in amorphous In–Zn oxide (In:Zn = 1:5), from site to site", "method": "Plane-wave PAW DFT in our DFT code, at the one k-point (¼, ¼, ¼) and at the film's own fixed lattice. r²SCAN found the structures, with the middle of a smooth cutoff at 330 eV in the searches and then at 540 eV. HSE06, DD-PBE0 and HISS are single points at those structures, at 510 eV. DD-PBE0 has 1/ε∞ = 0.253 of exact exchange, by the film's calculated ε∞, and HISS is a double range-separated hybrid. An even number of electrons was relaxed without spin, and then tested for a lower magnetic state in r²SCAN, but not in the hybrids. \"HSE06, relaxed\" is no single point, but has each structure converged again in HSE06. At each charge DFT relaxed starting structures about the site. Where a first round of those gave a form of the wanted sort, with an even number of electrons, a learned potential proposed more. The lowest form of that sort was taken, which needn't be the lowest in the cell. Where hops were searched, it then settled, step by step, into any lower minimum that it reaches with its charge kept, either over less than 0.2 eV or, if that minimum is no hop away, by a way no higher than its lowest hop. The film wasn't annealed about it. Only the ion Cl⁻ was searched, between the film's atoms or in the place of an O that it pushes out. The first starts lay within about 3.5 Å of the chosen O, and were followed wherever they relaxed to. A hop moves the defect by over 1.5 Å, or changes which anions are bonded to each other. It keeps its charge all the way, and in r²SCAN has a barrier back of at least 0.15 eV. Ways on which the charge leaves for a band weren't aimed at, and don't count. A move of under 2.5 Å counts only if the ion both loses a metal and gains one. Changing places with an O was hardly searched. A hop may only cross the void that it's in, and leaving that can take several times as much, so the lowest doesn't show how mobile it is. A hop's barrier is r²SCAN's highest saddle over the start, with no zero-point energy or correction for images. Where it has several, those within 0.1 eV of that one were tested too, and some lower ones, as where its prefactor is large. Its rate adds the waiting time over any of them that lengthens the wait by a quarter or more in some method. An untested one may still be the slowest. A rate is along that one way, and counts no time in any minimum but the start. A hop's end may fall further. A single hop may be undone, so these aren't the activation energies of diffusion. Climbing-image nudged elastic bands (NEBs) ran towards the likeliest neighbouring minima. A saddle was sought at each hump, and any that converged was relaxed down both sides, until saddles, or NEBs with no hump, joined the two ends, or a few rounds had run. The lowest hops found are given, with each sort of end in turn. Rates are from harmonic transition-state theory with quantum modes and no thermal expansion, times Skodje and Truhlar's tunnelling factor for a parabolic barrier. A prefactor is one saddle's rate divided by exp(−barrier/kT), so it includes the zero-point energy, which the barrier leaves out. Every method's rate has r²SCAN's prefactor, in which any other mode within 15 cm⁻¹ of zero counts as 15. The modes are the whole cell's, at the lower cutoff. Structures and charges are r²SCAN's. A way that was still unjoined after a few rounds of NEBs was dropped, unless those put it under every joined hop, in which case more were run. In, Ga and Zn count as bonded to O, F or N within 2.65, 2.35 and 2.5 Å, and to Cl within 0.35 more. Two anions are bonded within 2.1 Å, or 2.3 with Cl. A metal's count of O leaves out an added O₂. Its bond to O is broken or made if it passes that length by 0.15 Å on both sides.", "film's_making": "The film is modelled by 6 cubic, periodic and stoichiometric cells of 150 atoms, with no surface and no hydrogen of their own. A learned potential cooled each from a melt, at 30 K/ps from 1,900 to 700 K, at no pressure. Most compositions were cooled more slowly, but those like this one then tend to crystallise. 2 more of this film's cells were dropped for beginning to crystallise. r²SCAN relaxed the cells to zero pressure, though a cube keeps a shear stress of about 1 GPa, and aged them: it put a vacancy (neutral, and +2) or a proton at each O, or a hydride beside each metal atom, relaxed, undid that and relaxed again, and kept any form that was over 0.04 eV lower with no O–O or metal–metal bond. A wider search can still find lower ones. A sputtered or ALD film isn't made so, and its structure may differ.", "known_errors": "At 14 sites of seven such defects in two compositions, r²SCAN's search was repeated with about twice the starts and paths. Two, of F and Cl in an O's place, found lower starts and hadn't ended. Of the others' 14 lowest barriers, eight stayed within 0.05 eV, and six fell, by 3 to 23%, so a lower hop is often missed. Converged again in cells four times as large, in r²SCAN at the lower cutoff, 13 barriers moved by 0.06 eV (root mean square; 4% of their mean), and one of them by about 20%. Another, which moves 26 atoms, didn't converge there. At the same structures, 94 r²SCAN barriers, none of them O₂'s, differed in VASP by 0.05 eV (root mean square; 4% of their mean), and the oxide ion's by 9%. Against the RPA at the same structures, 131 barriers of F, Cl, N₂ and the oxide ion differed by 8% in r²SCAN, 4% in HSE06, 5% in DD-PBE0 and 14% in HISS (root mean squares, over their mean of 1.3 eV). These defects' prefactors weren't tested, and nor was the harmonic approximation.", "lab_check": "We know of no measured barrier or rate that is surely this defect's, so these values are unchecked.", "cell": {"atoms": "In12 Zn60 O78", "side_Å": 12.24, "film's_density_g/cm³": 5.92}, "site": "cell 2, site 143, an O that was chosen at random, apart from its cell's others", "charges": [{"charge": "−1", "start": {"it_is": "a chloride ion", "its_anions": [{"atom": "Cl", "its_metals_(and_how_many_O_each_has)": "Zn at 2.38 Å (3 O), Zn at 2.44 Å (4 O), Zn at 2.66 Å (4 O)", "Bader_charge_e": -0.69}]}, "search": "21 relaxations at neighbouring places, 38 NEBs and 19 saddles, some of which may be the same", "hops": [{"hop": "Cl moves to another place", "its_move_Å": 1.82, "its_metals": {"kept": "Zn", "lost": "Zn2", "gained": "Zn3"}, "saddles_on_the_way": 2, "at_the_highest": "a rearrangement on the way", "film's_change": {"furthest_move": "O by 3.05 Å", "move_over_0.5_Å": "4 O, 1 Cl and 4 Zn", "bonds_broken": "2 In–O and 3 Zn–O", "bonds_made": "5 Zn–O"}, "saddle": {"its_unstable_mode_moves_most": "Zn", "its_anions": [{"atom": "Cl", "its_metals_(and_how_many_O_each_has)": "Zn at 2.24 Å (3 O), Zn at 2.50 Å (4 O), Zn at 2.56 Å (4 O), Zn at 2.58 Å (4 O)", "Bader_charge_e": -0.65}], "moving_O's_metals": "Zn at 1.84 Å (4 O), Zn at 1.88 Å (4 O), Zn at 2.08 Å (4 O), Zn at 2.48 Å (4 O)", "atoms_within_3.5_Å_of_the_moving_O_xyz": "O 0.00 0.00 0.00; Zn -1.15 -1.40 -0.31; Zn 1.82 0.20 -0.40; Zn -0.78 1.64 -1.01; Zn 0.98 -1.12 1.99; Cl 0.00 2.29 1.36; O 2.45 -1.51 0.73; O -2.54 -1.14 1.20; O -0.18 -3.09 0.15; O -0.95 0.87 -2.83; O 2.26 -0.55 -2.13; O 2.56 1.99 -0.15; O -2.79 1.58 -0.56; Zn 0.91 0.50 -3.23; Zn -3.06 0.80 1.24", "imaginary_wavenumber_cm⁻¹": 94}, "end": {"it_is": "a chloride ion", "its_anions": [{"atom": "Cl", "its_metals_(and_how_many_O_each_has)": "Zn at 2.25 Å (3 O), Zn at 2.40 Å (4 O), Zn at 2.70 Å (4 O), Zn at 2.84 Å (4 O)", "Bader_charge_e": -0.67}]}, "end_over_the_start_eV": {"r²SCAN": 1.52, "HSE06": 1.54, "DD-PBE0": 1.54, "HISS": 1.65, "HSE06, relaxed": 1.54}, "barrier_eV": {"r²SCAN": 1.77, "HSE06": 1.8, "DD-PBE0": 1.81, "HISS": 1.86, "HSE06, relaxed": 1.8}, "barrier's_range_across_methods": {"eV": 0.09, "percent_of_their_mean": 5}, "zero-point_change_eV": -0.01, "rates": {"100 °C": {"prefactor_THz": 20.0, "log10_of_the_rate_per_second": {"r²SCAN": -10.6, "HSE06": -11.0, "DD-PBE0": -11.1, "HISS": -11.8, "HSE06, relaxed": -11.0}, "range_in_decades": 1.2}, "250 °C": {"prefactor_THz": 20.0, "log10_of_the_rate_per_second": {"r²SCAN": -3.7, "HSE06": -4.0, "DD-PBE0": -4.1, "HISS": -4.6, "HSE06, relaxed": -4.0}, "range_in_decades": 0.9}, "400 °C": {"prefactor_THz": 20.0, "log10_of_the_rate_per_second": {"r²SCAN": 0.1, "HSE06": -0.2, "DD-PBE0": -0.2, "HISS": -0.6, "HSE06, relaxed": -0.2}, "range_in_decades": 0.7}}}, {"hop": "Cl moves to another place", "its_move_Å": 1.95, "its_metals": {"kept": "Zn2", "lost": "Zn", "gained": "InZn2"}, "saddles_on_the_way": 2, "film's_change": {"furthest_move": "Cl by 1.95 Å", "move_over_0.5_Å": "1 Cl, 6 O and 3 Zn", "bonds_broken": "2 In–O and 6 Zn–O", "bonds_made": "8 Zn–O"}, "saddle": {"its_unstable_mode_moves_most": "O", "its_anions": [{"atom": "Cl", "its_metals_(and_how_many_O_each_has)": "Zn at 2.34 Å (4 O), Zn at 2.34 Å (3 O), Zn at 2.48 Å (3 O), In at 2.88 Å (4 O)", "Bader_charge_e": -0.67}], "moving_O's_metals": "Zn at 1.90 Å (3 O), Zn at 1.91 Å (4 O), Zn at 1.91 Å (4 O)", "atoms_within_3.5_Å_of_the_moving_O_xyz": "O 0.00 0.00 0.00; Zn 1.86 -0.05 -0.38; Zn -0.43 -1.86 0.05; Zn -0.66 1.33 -1.20; Cl 1.62 -1.03 1.88; Zn -2.45 0.08 1.26; O -2.51 1.01 -0.51; Zn 0.07 0.52 2.72; O -1.87 -1.84 1.45; O -0.16 0.85 -3.05; Zn -2.58 -0.71 -1.72; O 0.50 2.89 -1.30; O -1.84 -2.40 -1.23; O 2.97 1.44 -0.08; O 2.54 -1.18 -1.78; Zn 1.43 -0.19 -3.13; O -1.83 1.58 2.48", "imaginary_wavenumber_cm⁻¹": 69}, "end": {"it_is": "a chloride ion", "its_anions": [{"atom": "Cl", "its_metals_(and_how_many_O_each_has)": "Zn at 2.17 Å (3 O), Zn at 2.58 Å (4 O), Zn at 2.66 Å (4 O), Zn at 2.81 Å (4 O), In at 2.93 Å (5 O)", "Bader_charge_e": -0.66}]}, "end_over_the_start_eV": {"r²SCAN": 1.66, "HSE06": 1.64, "DD-PBE0": 1.64, "HISS": 1.66, "HSE06, relaxed": 1.63}, "barrier_eV": {"r²SCAN": 2.07, "HSE06": 2.02, "DD-PBE0": 2.02, "HISS": 2.02, "HSE06, relaxed": 2.01}, "barrier's_range_across_methods": {"eV": 0.05, "percent_of_their_mean": 3}, "zero-point_change_eV": 0.02, "rates": {"100 °C": {"prefactor_THz": 8.2, "log10_of_the_rate_per_second": {"r²SCAN": -15.0, "HSE06": -14.4, "DD-PBE0": -14.4, "HISS": -14.3, "HSE06, relaxed": -14.3}, "range_in_decades": 0.7}, "250 °C": {"prefactor_THz": 9.7, "log10_of_the_rate_per_second": {"r²SCAN": -6.9, "HSE06": -6.5, "DD-PBE0": -6.5, "HISS": -6.5, "HSE06, relaxed": -6.4}, "range_in_decades": 0.5}, "400 °C": {"prefactor_THz": 10.0, "log10_of_the_rate_per_second": {"r²SCAN": -2.5, "HSE06": -2.1, "DD-PBE0": -2.1, "HISS": -2.1, "HSE06, relaxed": -2.1}, "range_in_decades": 0.4}}}], "barriers_of_the_other_hops_that_were_found,_in_r²SCAN_at_the_lower_cutoff_eV": [2.21, 2.61, 2.99]}], "note_on_the_runs": "A run of rough relaxations has up to four, with the time of all and the steps of the longest.", "run_times": ["rough r²SCAN relaxations of a search, in our DFT code, 6 runs (151 atoms): 141 to 1,209 s each on 4 vCPUs (AMD EPYC, AMD EPYC 9755, Intel Xeon).", "rough r²SCAN bands, with their saddles and descents, in our DFT code, 38 runs (151 atoms): 189 to 2,484 s each on 4 vCPUs (AMD EPYC, AMD EPYC 9755, Intel Xeon).", "r²SCAN saddle search and single point, in our DFT code, 2 runs (151 atoms): 256 to 284 s each on 8 vCPUs (AMD EPYC 9755, Intel Xeon 6975P-C).", "single points in HSE06, DD-PBE0, HISS, with the search for lower states, in our DFT code, 4 runs (151 atoms): 35 to 44 s each on one H100.", "HSE06 saddle search and single point, in our DFT code, 2 runs (151 atoms): 24 to 26 s each on one H100.", "r²SCAN relaxation and single point, in our DFT code, 2 runs (151 atoms): 177 to 249 s each on 8 vCPUs (AMD EPYC 9755).", "HSE06 relaxation and single point, in our DFT code, 2 runs (151 atoms): 21 to 22 s each on one H100.", "the whole cell's rough r²SCAN force constants, by finite differences, in our DFT code, 3 runs (151 atoms): 138 to 154 s each on one H100."]}